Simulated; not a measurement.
{"film": "amorphous In–Ga–Zn oxide (In:Ga:Zn = 1:3:2)", "defect": "an oxygen vacancy", "series": "Oxygen vacancies in amorphous In–Ga–Zn oxide (In:Ga:Zn = 1:3:2), from site to site", "method": "Plane-wave PAW DFT in our DFT code, at the one k-point (¼, ¼, ¼) and at the film's own fixed lattice. r²SCAN found the structures, with the middle of a smooth cutoff at 330 eV in the searches and then at 540 eV. HSE06, DD-PBE0 and HISS are single points at those structures, at 510 eV. DD-PBE0 has 1/ε∞ = 0.294 of exact exchange, by the film's calculated ε∞, and HISS is a double range-separated hybrid. An even number of electrons was relaxed without spin, and then tested for a lower magnetic state in r²SCAN, but in the hybrids only at saddles with a narrow gap. \"HSE06, relaxed\" is no single point, but has each structure converged again in HSE06. At each charge DFT relaxed starting structures about the site, and for a full shell that stayed there a learned potential proposed more. The lowest form at the site was taken, which needn't be the lowest in the cell. Where hops were searched, it then settled, step by step, into any lower minimum that it reaches with its electrons kept, either over less than 0.2 eV or, if that minimum is no hop away, by a way no higher than its lowest hop. Values are for the settled form unless they say otherwise. A vacancy lies at that O site of the perfect film which is left over when all O are matched to those by the least movement, so it can move while trapped electrons stay on some of the same metals. An ionised one often settles at another site, and its main level then includes that move. Annealing, which wasn't done, would let an ionised one find lower sites and the glass close up further about it, and so raise its levels. A hop moves an O or H by over 1.5 Å to another site, or changes what an H is bonded to. It keeps any trapped electrons at every minimum and saddle on its way, and in r²SCAN has a barrier back of at least 0.15 eV. Its barrier is r²SCAN's highest saddle over the start, with no zero-point energy or correction for images. Where it has several, those within 0.1 eV of that one were tested too, and some lower ones, as where its prefactor is large. Its rate adds the waiting time over any of them that lengthens the wait by a quarter or more in some method. An untested one may still be the slowest. A rate is along that one way, and counts no time in any minimum but the start. A hop's end may fall further. A single hop may be undone, so these aren't the activation energies of diffusion. Climbing-image nudged elastic bands (NEBs) ran towards the likeliest neighbouring minima. A saddle was sought at each hump, and any that converged was relaxed down both sides, until saddles, or NEBs with no hump, joined the two ends, or a few rounds had run. The lowest hops found are given, with each sort of end in turn. Rates are from harmonic transition-state theory with quantum modes and no thermal expansion, times Skodje and Truhlar's tunnelling factor for a parabolic barrier. A prefactor is one saddle's rate divided by exp(−barrier/kT), so it includes the zero-point energy, which the barrier leaves out. Every method's rate has r²SCAN's prefactor, in which any other mode within 15 cm⁻¹ of zero counts as 15. The modes are the whole cell's, at the lower cutoff. Structures and charges are r²SCAN's. In, Ga and Zn count as bonded to O within 2.65, 2.35 and 2.5 Å, and to H within 2.45, 2.2 and 2.25. A bond to O is broken or made if it passes that by 0.15 Å on both sides. Coordinates are in Å from the O, the vacant site, the H or the middle of two H.", "film's_making": "The film is modelled by 8 cubic, periodic and stoichiometric cells of 168 atoms, with no surface and no hydrogen of their own. A learned potential cooled each from a melt, at 10 K/ps from 1,900 to 700 K, at no pressure. r²SCAN relaxed the cells to zero pressure, though a cube keeps a shear stress of about 1 GPa, and aged them: it put a vacancy (neutral, and +2) or a proton at each O, or a hydride beside each metal atom, relaxed, undid that and relaxed again, and kept any form that was over 0.04 eV lower with no O–O or metal–metal bond. A wider search can still find lower ones. A sputtered or ALD film isn't made so, and its structure may differ.", "known_errors": "At 34 sites r²SCAN's search was repeated with twice the effort and another seed. Of their 50 lowest barriers, 37 stayed within 0.05 eV. The rest moved by a median of 24%, and three several-fold, mostly as the defect began in another form. At the full cutoff and with opposite finite differences, 12 hops' r²SCAN prefactors moved by 0.08 of a decade (root mean square; 20%), but the harmonic approximation itself wasn't tested. Converged again in cells eight times as large, in r²SCAN at the lower cutoff, 61 barriers moved by 0.10 eV (root mean square; 12% of their mean), and most where the defect rearranges the film widely. Nine more had saddles whose filled level lay over r²SCAN's conduction edge or within 0.3 eV of it, and at least four of those ionised. Even with their electrons kept at the defect, the nine fell by 25% on average (17% in HSE06 at those structures), and two by over 75%. At the same structures, 31 r²SCAN barriers differed in VASP by 0.05 eV (root mean square; 6%). Against the RPA at the same structures, 36 barriers of defects with H were on average 12% lower in r²SCAN, and 7 to 8% in HSE06 and DD-PBE0, while HISS's scattered by 12%. For 24 of bare vacancies, the root mean square difference was 5% in HSE06 and DD-PBE0, 10% in r²SCAN and 14% in HISS. ", "lab_check": "We found no measured barrier or rate that is known to be this defect's, so these values are unchecked. Models of films' anneals and transistors' drift that were built on like calculations have missed their tests against measurements.", "cell": {"atoms": "In12 Ga36 Zn24 O96", "side_Å": 12.89, "film's_density_g/cm³": 5.48}, "site": "cell 5, site 78 (InGaZn2), an O that was chosen at random, apart from its cell's others", "charges": [{"charge": "+2", "start": {"vacant_O_site_in_the_perfect_film": {"its_metals_(and_how_many_O_each_has)": "Ga at 1.79 Å (4 O), Zn at 1.94 Å (4 O), Zn at 2.10 Å (5 O), In at 2.41 Å (6 O)", "Bader_charge_e": -1.31, "electron's_potential_energy_over_the_mean_at_O_eV": 0.16}}, "search": "11 relaxations at neighbouring places, 18 NEBs and 19 saddles", "hops": [{"hop": "the vacancy moves", "saddles_on_the_way": 2, "film's_change": {"furthest_move": "O by 2.00 Å", "move_over_0.5_Å": "10 O, 4 Zn, 2 Ga and 2 In", "bonds_broken": "3 In–O, 4 Ga–O and 3 Zn–O", "bonds_made": "1 In–O, 2 Ga–O and 7 Zn–O"}, "saddle": {"its_unstable_mode_moves_most": "O", "moving_O's_metals": "Ga at 1.88 Å (4 O), In at 2.11 Å (5 O), Ga at 2.28 Å (5 O)", "atoms_within_3.5_Å_of_the_moving_O_xyz": "O 0.00 0.00 0.00; Ga -1.14 0.14 1.48; In 2.07 -0.42 -0.12; Ga -0.89 1.79 -1.10; O -2.11 1.32 0.38; Zn -1.19 -2.51 -0.42; O -0.03 0.65 2.92; O 0.01 1.50 -2.70; O 2.35 -1.16 1.83; O 3.00 1.47 0.13; O 0.01 3.34 -0.43; O 2.62 0.11 -2.19; In 1.61 2.93 0.68; O 2.39 -2.37 -0.78; O -2.34 -1.03 2.36", "imaginary_wavenumber_cm⁻¹": 107}, "end": {"metals_about_the_emptied_site": "Ga3"}, "end_over_the_start_eV": {"r²SCAN": -0.77, "HSE06": -0.92, "DD-PBE0": -0.97, "HISS": -1.05, "HSE06, relaxed": -0.93}, "barrier_eV": {"r²SCAN": 0.6, "HSE06": 0.56, "DD-PBE0": 0.6, "HISS": 0.7, "HSE06, relaxed": 0.55}, "barrier's_range_across_methods": {"eV": 0.14, "percent_of_their_mean": 24}, "zero-point_change_eV": -0.03, "other_saddles_that_slow_it": [{"over_r²SCAN's_highest_eV": {"r²SCAN": -0.05, "HSE06": 0.02, "DD-PBE0": 0.02, "HISS": 0.03}, "imaginary_wavenumber_cm⁻¹": 74, "zero-point_change_eV": -0.04, "prefactor_THz": {"100 °C": 25.0, "250 °C": 21.0, "400 °C": 20.0}}], "rates": {"100 °C": {"prefactor_THz": 12.0, "log10_of_the_rate_per_second": {"r²SCAN": 4.9, "HSE06": 5.2, "DD-PBE0": 4.8, "HISS": 3.3, "HSE06, relaxed": 5.3}, "range_in_decades": 2.0}, "250 °C": {"prefactor_THz": 11.0, "log10_of_the_rate_per_second": {"r²SCAN": 7.2, "HSE06": 7.4, "DD-PBE0": 7.1, "HISS": 6.0, "HSE06, relaxed": 7.4}, "range_in_decades": 1.4}, "400 °C": {"prefactor_THz": 11.0, "log10_of_the_rate_per_second": {"r²SCAN": 8.4, "HSE06": 8.6, "DD-PBE0": 8.3, "HISS": 7.5, "HSE06, relaxed": 8.6}, "range_in_decades": 1.1}}, "notes": ["Its rates count the other saddle given too, while the barrier and the prefactor beside them are those of r²SCAN's highest alone. A height over it is from single points at both saddles, as the search left them, with spin tested only at a narrow gap. Relaxed HSE06 takes HSE06's."]}, {"hop": "the vacancy moves", "saddles_on_the_way": 2, "film's_change": {"furthest_move": "O by 2.11 Å", "move_over_0.5_Å": "7 O, 1 Zn and 1 Ga", "bonds_broken": "2 Ga–O and 4 Zn–O", "bonds_made": "4 Ga–O and 5 Zn–O"}, "saddle": {"its_unstable_mode_moves_most": "O", "moving_O's_metals": "Zn at 1.85 Å (3 O), Zn at 1.91 Å (4 O), Zn at 2.11 Å (5 O)", "atoms_within_3.5_Å_of_the_moving_O_xyz": "O 0.00 0.00 0.00; Zn -0.97 0.05 -1.57; Zn 1.74 -0.03 0.79; Zn -1.00 0.09 1.86; Zn -1.03 -2.42 -0.04; O 0.81 0.39 2.64; O -1.56 -1.71 1.61; O -2.05 1.76 1.22; Ga -0.70 2.86 0.37; O -2.77 0.42 -1.16; O 2.75 -1.60 -0.03; O -0.14 -0.29 -3.23; O 2.80 1.60 0.72; O 2.72 0.30 -1.89", "imaginary_wavenumber_cm⁻¹": 166}, "end": {"metals_about_the_emptied_site": "Zn4"}, "end_over_the_start_eV": {"r²SCAN": -0.68, "HSE06": -0.78, "DD-PBE0": -0.8, "HISS": -0.8, "HSE06, relaxed": -0.79}, "barrier_eV": {"r²SCAN": 0.94, "HSE06": 0.99, "DD-PBE0": 1.05, "HISS": 1.2, "HSE06, relaxed": 0.98}, "barrier's_range_across_methods": {"eV": 0.26, "percent_of_their_mean": 25}, "zero-point_change_eV": -0.04, "rates": {"100 °C": {"prefactor_THz": 14.0, "log10_of_the_rate_per_second": {"r²SCAN": 0.4, "HSE06": -0.3, "DD-PBE0": -1.0, "HISS": -3.1, "HSE06, relaxed": -0.2}, "range_in_decades": 3.5}, "250 °C": {"prefactor_THz": 12.0, "log10_of_the_rate_per_second": {"r²SCAN": 4.0, "HSE06": 3.5, "DD-PBE0": 3.0, "HISS": 1.5, "HSE06, relaxed": 3.6}, "range_in_decades": 2.5}, "400 °C": {"prefactor_THz": 11.0, "log10_of_the_rate_per_second": {"r²SCAN": 6.0, "HSE06": 5.6, "DD-PBE0": 5.2, "HISS": 4.0, "HSE06, relaxed": 5.7}, "range_in_decades": 2.0}}}, {"hop": "the vacancy moves", "saddles_on_the_way": 3, "at_the_highest": "a rearrangement on the way", "film's_change": {"furthest_move": "O by 2.46 Å", "move_over_0.5_Å": "8 O, 2 Ga and 1 Zn", "bonds_broken": "3 Ga–O and 3 Zn–O", "bonds_made": "4 Ga–O and 6 Zn–O"}, "saddle": {"its_unstable_mode_moves_most": "Ga", "moving_O's_metals": "Ga at 1.88 Å (4 O), Zn at 1.98 Å (4 O), Zn at 2.06 Å (5 O)", "atoms_within_3.5_Å_of_the_moving_O_xyz": "O 0.00 0.00 0.00; Ga -0.36 1.62 -0.88; Zn -1.45 -1.01 0.89; Zn 1.42 -1.20 -0.90; Ga 0.85 1.35 1.96; O 0.36 2.48 0.62; O 2.67 0.32 -0.54; O -2.73 0.44 0.50; O 0.17 -2.31 -1.95; O 0.90 2.23 -2.18; O -1.49 -2.85 0.50; O 2.43 0.45 2.23; Zn -1.19 -1.36 -2.85", "imaginary_wavenumber_cm⁻¹": 146}, "end": {"metals_about_the_emptied_site": "GaZn3"}, "end_over_the_start_eV": {"r²SCAN": 0.47, "HSE06": 0.39, "DD-PBE0": 0.38, "HISS": 0.46, "HSE06, relaxed": 0.38}, "barrier_eV": {"r²SCAN": 1.21, "HSE06": 1.18, "DD-PBE0": 1.19, "HISS": 1.3, "HSE06, relaxed": 1.17}, "barrier's_range_across_methods": {"eV": 0.13, "percent_of_their_mean": 11}, "zero-point_change_eV": 0.0, "other_saddles_that_slow_it": [{"over_r²SCAN's_highest_eV": {"r²SCAN": -0.01, "HSE06": 0.04, "DD-PBE0": 0.07, "HISS": 0.13}, "imaginary_wavenumber_cm⁻¹": 114, "zero-point_change_eV": -0.04, "prefactor_THz": {"100 °C": 17.0, "250 °C": 15.0, "400 °C": 14.0}}], "rates": {"100 °C": {"prefactor_THz": 2.3, "log10_of_the_rate_per_second": {"r²SCAN": -4.0, "HSE06": -3.7, "DD-PBE0": -4.1, "HISS": -6.1, "HSE06, relaxed": -3.6}, "range_in_decades": 2.5}, "250 °C": {"prefactor_THz": 2.4, "log10_of_the_rate_per_second": {"r²SCAN": 0.7, "HSE06": 0.9, "DD-PBE0": 0.7, "HISS": -0.7, "HSE06, relaxed": 1.0}, "range_in_decades": 1.7}, "400 °C": {"prefactor_THz": 2.5, "log10_of_the_rate_per_second": {"r²SCAN": 3.3, "HSE06": 3.4, "DD-PBE0": 3.3, "HISS": 2.3, "HSE06, relaxed": 3.5}, "range_in_decades": 1.2}}, "notes": ["Its rates count the other saddle given too, while the barrier and the prefactor beside them are those of r²SCAN's highest alone. A height over it is from single points at both saddles, as the search left them, with spin tested only at a narrow gap. Relaxed HSE06 takes HSE06's."]}]}, {"charge": "0", "start": {"vacant_O_site_in_the_perfect_film": {"its_metals_(and_how_many_O_each_has)": "Ga at 1.79 Å (4 O), Zn at 1.94 Å (4 O), Zn at 2.10 Å (5 O), In at 2.41 Å (6 O)", "Bader_charge_e": -1.31, "electron's_potential_energy_over_the_mean_at_O_eV": 0.16}, "trapped_electrons": {"of_the_highest_filled_level": "Ga with 3 O has 25% (and gains 0.80 e), Zn with 3 O has 18% (and gains 0.37 e)", "closest_of_those_metals": "Ga–Zn at 2.46 Å, against 3.27 in the perfect film"}}, "search": "12 relaxations at neighbouring places, 10 NEBs and 14 saddles", "ionising": "It can give electrons to the conduction band. In r²SCAN the lowest such way found has its top 1.70 eV over the start. That is only an upper bound, and has no rate, since the band lies well over its true edge at this k-point. That way is lower than any hop that was found at this charge, so in r²SCAN it would probably ionise first.", "hops": [{"hop": "the vacancy moves", "saddles_on_the_way": 1, "film's_change": {"furthest_move": "O by 2.12 Å", "move_over_0.5_Å": "1 O and 1 Zn", "bonds_broken": "2 Zn–O", "bonds_made": "1 Ga–O"}, "saddle": {"its_unstable_mode_moves_most": "O", "moving_O's_metals": "Zn at 1.87 Å (3 O), Zn at 1.91 Å (4 O), Zn at 2.14 Å (5 O)", "atoms_within_3.5_Å_of_the_moving_O_xyz": "O 0.00 0.00 0.00; Zn -0.85 0.28 -1.65; Zn 1.78 -0.20 0.67; Zn -1.02 -0.12 1.88; Ga -0.29 2.46 -0.09; O 0.90 0.18 2.53; Zn -1.02 -2.60 -0.20; O -1.34 -1.98 1.53; O -2.73 0.15 -1.26; O -2.46 1.24 1.51; O 2.88 1.41 0.55; O 2.76 -1.79 -0.19; O -0.09 -0.42 -3.27; O 0.41 3.01 1.64; O 2.79 0.11 -2.04", "imaginary_wavenumber_cm⁻¹": 287}, "end": {"trapped_electrons": {"of_the_highest_filled_level": "Zn with 3 O has 17% (and gains 0.40 e), Zn with 3 O has 15% (and gains 0.42 e), Zn with 3 O has 14% (and gains 0.35 e)", "closest_of_those_metals": "Zn–Zn at 2.40 Å, against 2.92 in the perfect film"}, "metals_about_the_emptied_site": "Zn4"}, "end_over_the_start_eV": {"r²SCAN": 0.31, "HSE06": 0.35, "DD-PBE0": 0.36, "HISS": 0.37, "HSE06, relaxed": 0.35}, "barrier_eV": {"r²SCAN": 1.94, "HSE06": 2.25, "DD-PBE0": 2.46, "HISS": 2.78, "HSE06, relaxed": 2.24}, "barrier's_range_across_methods": {"eV": 0.84, "percent_of_their_mean": 36}, "zero-point_change_eV": -0.08, "rates": {"100 °C": {"prefactor_THz": 2600.0, "log10_of_the_rate_per_second": {"DD-PBE0": -17.7, "HISS": -22.1}, "range_in_decades": 4.4}, "250 °C": {"prefactor_THz": 2000.0, "log10_of_the_rate_per_second": {"DD-PBE0": -8.3, "HISS": -11.5}, "range_in_decades": 3.1}, "400 °C": {"prefactor_THz": 1800.0, "log10_of_the_rate_per_second": {"DD-PBE0": -3.1, "HISS": -5.6}, "range_in_decades": 2.4}}, "notes": ["At the saddle, in r²SCAN, HSE06 and relaxed HSE06, the highest filled level lies over the conduction edge or within 0.3 eV of it, so in a larger cell the band may take its electrons.", "Its prefactor is unusually large, as the modes are much softer at the saddle. The harmonic rate may be too high."]}]}], "note_on_the_runs": "A run of rough relaxations has up to four, with the time of all and the steps of the longest.", "run_times": ["rough r²SCAN relaxations of a search, in our DFT code, 6 runs (167 atoms): 344 to 432 s each on 8 vCPUs (AMD EPYC, Intel Xeon).", "rough r²SCAN bands, with their saddles and descents, in our DFT code, 28 runs (167 atoms): 187 to 1,549 s each on 8 vCPUs (AMD EPYC).", "r²SCAN saddle search and single point, in our DFT code, 5 runs (167 atoms): 177 to 483 s each on 8 vCPUs (AMD EPYC).", "single points in HSE06, DD-PBE0, HISS, with the search for lower states, in our DFT code, 8 runs (167 atoms): 36 to 154 s each on one H200.", "HSE06 saddle search and single point, in our DFT code, 4 runs (167 atoms): 27 to 35 s each on one H200.", "r²SCAN relaxation and single point, in our DFT code, 4 runs (167 atoms): 189 to 283 s each on 8 vCPUs (AMD EPYC).", "HSE06 relaxation and single point, in our DFT code, 4 runs (167 atoms): 20 to 26 s each on one H200.", "the whole cell's rough r²SCAN force constants, by finite differences, in our DFT code, 6 runs (167 atoms): 152 to 231 s each on one H200.", "the whole cell's rough r²SCAN force constants, by finite differences, in our DFT code, 2 runs (167 atoms): 173 to 249 s each on one H100.", "single points in r²SCAN, HSE06, DD-PBE0, HISS, with the search for lower states, in our DFT code, 4 runs (167 atoms): 40 to 47 s each on one H100."]}